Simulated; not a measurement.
{"formula": "RbOsF8", "space_group": "P4/nmm", "property": "magnetic ground state among collinear orders", "method": {"name": "r²SCAN", "program": "dft", "known_error": "On insulators without a U in our tests, it told rightly whether a magnet has a net moment or is an antiferromagnet in 124 of 135, missed measured ordered moments by 0.4 μB on average, and gave an order to 9 of 22 that really have none. Its competing phases and elements may have used any of our builds. Put on one zero, their energies agreed within 0.13 meV per atom in nine of ten, but about one magnetic run in fifty ended in another state."}, "notes": ["The moments are spins alone, and a site's is that within a sphere whose radius is about 0.4 of its atom's shortest bond. That holds only a third to three quarters of a 4d or 5d ion's spin.", "A label such as F1 counts that element's sites, in the structure's order.", "The values with spin–orbit coupling rest on a further run, with no atom moved and the spins started along c. All the others leave it out.", "The magnetic orders were compared without spin–orbit coupling, which is strong on Os, and can change which is lowest."], "caution": "Some of these results are doubtful; see the notes after them.", "values": {"magnetic_order": "antiferromagnetic", "kind_of_order_is_decided_in_this_method": true, "net_moment_μB_per_formula_unit": 0.0, "site_moments_μB": {"Os": [0.47, -0.47], "F1": [0.03, -0.03]}, "with_spin_orbit": {"sizes_of_spin_moments_μB": {"Os": 0.46}}, "without_it_on_the_same_k_points": {"sizes_of_spin_moments_μB": {"Os": 0.47}}, "list_of_orders": [{"order": "the ground state's order (spins opposed in all of the Os–Os pairs at 5.00 Å and none at 5.45 Å)", "energy_meV_per_magnetic_atom": -2.2}, {"order": "spins opposed in all of the Os–Os pairs at 5.00 Å and half at 5.45 Å", "energy_meV_per_magnetic_atom": -2.1}, {"order": "spins opposed in all of the Os–Os pairs at 5.00 Å and all at 5.45 Å", "energy_meV_per_magnetic_atom": -2.0}, {"order": "parallel spins", "energy_meV_per_magnetic_atom": 0}]}, "structure": {"origin_choice": 2, "cell": {"a": 7.535, "c": 4.997}, "sites": [["Rb", "2a", 0.75, 0.25, 0], ["Os", "2c", 0.25, 0.25, 0.3843], ["F", "8i", 0.25, 0.036, 0.5833], ["F", "8j", 0.0993, 0.0993, 0.178]], "relaxed_in": "r²SCAN", "starting_structure": "a guess, made by putting other elements into another crystal's structure, and relaxing or resizing it with learned potentials"}, "ground_state": {"method": "r²SCAN", "program": "dft", "energy_above_hull_meV_per_atom": 0}, "notes_on_the_results": {"notes": ["By their coarse meshes of k-points, the list's energies can be several meV off.", "Spins are opposed in all of the Os–Os pairs at 5.00 Å and in none at 5.45 Å. The spins form (001) layers 1.2 to 3.8 Å apart, two up and two down.", "This is the lowest state found from seven collinear starts. The list's distances and energies, per Os, are from rougher runs with fewer k-points, on the structure relaxed from parallel spins. With the full k-points, and relaxed only where that promised a gain, this state lies 2.2 meV per Os below parallel spins. Relaxing this order promised next to no gain, so its structure is the one to which the parallel start relaxed. The list leaves out further states, from +0.1 up.", "Without a U, the gap in r²SCAN of a compound with moments on an open d shell can be several times too narrow."]}}